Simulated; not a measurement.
{"material": "amorphous Si₅₅Ta₄₅ oxynitride with 18% N", "family": "silicate, aluminate and oxynitride glasses", "design": {"Al": 0, "Mg": 0, "Sr": 0, "La": 0, "Y": 0, "Sc": 0, "Ta": 45, "Ti": 0, "nitrogen": 18}, "nominal_atomic_percent": {"Si": 18.08, "Ta": 14.8, "O": 55.04, "N": 12.08}, "method": "One small cell of this glass, which a learned potential quenched from the melt. r²SCAN in the DFT code relaxed the atoms without spin, in a cell whose volume the potential had set, and HSE06 was run on the result. A gap lies between a cell's highest filled and lowest empty levels at Γ, so tail and defect states count. The formation energy is from the elements' crystals and O₂ and N₂ molecules, with no correction. The quench is many orders of magnitude faster than any real melt's, and the glass has no hydrogen or pores, so a deposited film may be denser or lighter. This composition may crystallise, unmix or lose nitrogen when it is really melted.", "check_against_measurements": "None of these values has been checked against measurements.", "atoms_in_the_cell": {"N": 10, "O": 45, "Si": 15, "Ta": 12}, "shows_crystalline_order": false, "formation_energy_ev_per_atom": -2.518, "r2scan_gap_ev": 2.737, "hse06_gap_ev": 3.618, "relaxation": {"converged": true, "steps": 10, "energy_change_ev": -0.333, "largest_force_left_ev_per_angstrom": 0.04}, "structure_from_the_learned_potential": {"cubic_cell_side_angstrom": 10.743, "positions_angstrom": {"N": [[2.416, 0.619, 8.734], [10.72, 6.628, 5.571], [9.801, 9.1, 10.626], [7.925, 10.676, 9.056], [1.824, 2.352, 3.715], [2.367, 8.515, 9.869], [7.894, 3.369, 0.93], [4.263, 3.467, 4.915], [3.033, 8.122, 6.837], [1.26, 10.514, 5.564]], "O": [[4.284, 7.248, 2.389], [6.686, 3.301, 9.459], [6.656, 10.32, 6.692], [8.657, 9.889, 1.986], [8.279, 7.1, 4.453], [5.49, 1.736, 7.602], [3.977, 0.854, 4.486], [6.628, 8.812, 10.367], [5.214, 4.474, 0.992], [8.432, 4.691, 3.221], [0.461, 9.011, 7.818], [9.299, 4.628, 9.733], [10.114, 0.504, 7.446], [6.383, 1.706, 5.092], [10.58, 3.963, 1.716], [1.668, 5.862, 7.828], [4.805, 8.26, 4.761], [4.416, 1.907, 0.13], [2.431, 7.207, 4.262], [8.239, 8.191, 8.379], [0.703, 0.162, 2.523], [4.741, 9.661, 8.701], [5.833, 4.277, 7.092], [9.489, 2.118, 2.794], [8.006, 1.848, 7.088], [6.839, 0.809, 0.778], [2.991, 9.514, 3.172], [9.618, 9.15, 5.764], [6.254, 5.291, 4.608], [10.304, 8.319, 3.408], [0.357, 6.671, 9.998], [1.397, 3.492, 9.481], [10.53, 4.158, 7.178], [1.714, 1.912, 0.717], [8.487, 4.975, 5.852], [2.932, 4.587, 2.846], [9.734, 6.341, 7.927], [5.485, 2.305, 2.752], [4.202, 6.011, 6.024], [9.188, 2.164, 9.432], [5.867, 7.755, 7.189], [1.946, 4.689, 5.31], [4.008, 3.407, 8.856], [1.076, 7.971, 1.415], [2.621, 6.039, 0.339]], "Si": [[9.016, 3.586, 2.184], [8.85, 1.09, 8.255], [7.847, 5.527, 4.473], [3.622, 8.105, 3.643], [5.488, 3.215, 8.277], [5.036, 2.06, 4.302], [9.716, 7.818, 4.816], [1.673, 7.358, 0.042], [5.167, 4.714, 5.679], [4.567, 7.654, 6.265], [6.63, 1.175, 6.582], [9.837, 5.487, 6.528], [8.304, 3.411, 10.025], [2.693, 3.745, 4.26], [0.004, 10.044, 6.565]], "Ta": [[9.983, 8.076, 8.983], [2.189, 0.292, 4.089], [10.491, 9.318, 1.841], [7.86, 10.04, 0.174], [1.936, 6.492, 6.016], [0.634, 2.235, 2.199], [2.796, 2.109, 9.774], [0.336, 4.864, 8.872], [5.99, 2.521, 0.977], [3.885, 5.574, 1.614], [2.877, 9.479, 8.412], [6.568, 9.231, 8.3]]}}, "structure_relaxed_by_dft": {"cubic_cell_side_angstrom": 10.743, "positions_angstrom": {"N": [[2.472, 0.637, 8.787], [10.704, 6.657, 5.614], [9.803, 9.134, 10.587], [7.815, 10.74, 9.072], [1.819, 2.355, 3.734], [2.391, 8.47, 9.812], [7.848, 3.339, 0.945], [4.265, 3.485, 4.89], [3.07, 8.1, 6.843], [1.26, 10.521, 5.549]], "O": [[4.311, 7.218, 2.417], [6.682, 3.291, 9.444], [6.675, 10.322, 6.68], [8.717, 9.965, 1.951], [8.3, 7.09, 4.406], [5.5, 1.724, 7.594], [3.93, 0.855, 4.641], [6.689, 8.75, 10.298], [5.152, 4.448, 1.11], [8.447, 4.629, 3.268], [0.536, 9.012, 7.748], [9.274, 4.623, 9.765], [10.083, 0.448, 7.486], [6.388, 1.729, 5.092], [10.552, 3.94, 1.7], [1.62, 5.9, 7.844], [4.823, 8.247, 4.754], [4.416, 1.897, 0.114], [2.435, 7.19, 4.275], [8.4, 8.365, 8.213], [0.72, 0.183, 2.499], [4.76, 9.642, 8.614], [5.854, 4.252, 7.064], [9.488, 2.079, 2.764], [8.031, 1.857, 7.073], [6.793, 0.777, 0.808], [3.017, 9.507, 3.2], [9.624, 9.173, 5.699], [6.27, 5.289, 4.606], [10.329, 8.296, 3.37], [0.347, 6.666, 10.029], [1.37, 3.491, 9.419], [10.503, 4.185, 7.203], [1.717, 1.979, 0.712], [8.473, 5.011, 5.892], [2.836, 4.617, 2.88], [9.712, 6.342, 8.005], [5.402, 2.196, 2.784], [4.216, 6.003, 6.026], [9.173, 2.16, 9.447], [5.931, 7.735, 7.149], [1.941, 4.693, 5.36], [4.012, 3.416, 8.823], [1.127, 8.039, 1.371], [2.634, 6.025, 0.317]], "Si": [[8.992, 3.543, 2.186], [8.827, 1.1, 8.268], [7.867, 5.518, 4.486], [3.625, 8.085, 3.66], [5.493, 3.203, 8.26], [4.998, 2.029, 4.352], [9.726, 7.815, 4.786], [1.681, 7.348, 0.032], [5.175, 4.718, 5.673], [4.596, 7.644, 6.257], [6.648, 1.186, 6.585], [9.813, 5.535, 6.586], [8.274, 3.406, 10.047], [2.664, 3.75, 4.295], [10.73, 10.052, 6.536]], "Ta": [[10.049, 8.111, 8.941], [2.194, 0.275, 4.078], [10.484, 9.343, 1.832], [7.858, 10.032, 0.135], [1.944, 6.509, 6.064], [0.636, 2.256, 2.198], [2.788, 2.148, 9.764], [0.297, 4.875, 8.902], [5.953, 2.442, 1.025], [3.834, 5.567, 1.666], [2.882, 9.465, 8.39], [6.577, 9.219, 8.262]]}}, "run_times": ["a learned potential's quench at 7 K/ps in LAMMPS, 4 melts to a run, 4 runs (401 to 402 atoms): 3,228 to 3,388 s each on 4 vCPUs (AMD EPYC).", "a learned potential's quench of 6 small cells in LAMMPS (82 atoms): 181 s on 4 vCPUs (AMD EPYC).", "r²SCAN relaxation, 6 runs (82 atoms): 61 to 123 s each on 16 vCPUs (AMD EPYC, Intel Xeon).", "r²SCAN single point, 6 runs (82 atoms): 7 to 10 s each on 16 vCPUs (AMD EPYC, Intel Xeon).", "HSE06 single point, 6 runs (82 atoms): 21 to 37 s each on 16 vCPUs (Intel Xeon)."]}